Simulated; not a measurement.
{"formula": "Ca4MgSi2N6", "space_group": "Fddd", "property": "Bader charges", "method": {"name": "r²SCAN, with Bader's analysis of the density", "program": "our DFT code", "known_error": "In our tests on over 100 crystals, our DFT code's and VASP's mean charges of an element differed by 0.01 e in the median, and by about 0.3 e at most, in perchlorates, where our DFT code's match a calculation with all the electrons."}, "notes": ["Sites are numbered by element in the order of the structure's list, and are given only where an element's atoms differ by 0.05 e or more.", "A Bader charge is not an oxidation state: in a salt it's usually smaller, and in an alloy it also counts how the atoms share the space.", "Our own script averages the atoms' charges, and gives any maximum of the density on a bond between two like atoms of a non-metal or metalloid to those atoms.", "The remaining notes are on the crystal's structure and ground state.", "The gap in r²SCAN is typically 20 to 30% too narrow, by our tests."], "values": {"mean_charges_e": {"Ca": 1.5, "Mg": 1.68, "Si": 3.1, "N": -2.31}, "charges_of_unlike_sites_e": {"N1": -2.35, "N2": -2.29}, "mean_basin_volumes_Å3": {"Ca": 12.5, "Mg": 5.8, "Si": 3.3, "N": 18.8}}, "structure": {"origin_choice": 2, "cell": {"a": 7.559, "b": 9.624, "c": 19.273}, "sites": [["Ca", "16g", 0.125, 0.125, 0.2876], ["Ca", "16g", 0.125, 0.125, 0.4729], ["Mg", "8a", 0.125, 0.125, 0.125], ["Si", "16e", 0.4682, 0.125, 0.125], ["N", "16f", 0.125, 0.4852, 0.125], ["N", "32h", 0.0884, 0.371, 0.4481]], "relaxed_in": "r²SCAN", "starting_structure": "a guess, made by putting other elements into another crystal's structure, and relaxing or resizing it with learned potentials"}, "ground_state": {"method": "r²SCAN", "program": "our DFT code", "energy_above_hull_meV_per_atom": 0, "magnetic_order": "none"}, "run_times": {"this_property": ["Our DFT code, r²SCAN single point with Bader charges (26 atoms, 100 k-points): 48 s on 4 vCPUs (AMD EPYC)."]}}